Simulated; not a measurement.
{"property": "segregation of a dopant, solute or vacancy to a planar fault", "host": "AlN", "host_structure": "zinc-blende", "fault": "intrinsic stacking fault on (1 1 1)", "guest": "P on a site of N, neutral", "series": ["Guests on sites of N at the intrinsic stacking fault on (1 1 1) in zinc-blende AlN"], "definition": "A segregation energy is that of the cell with the guest at a site, less that with it at the reference, 12.9 Å from the fault's middle. A negative one means that the fault binds the guest. The record is for this charge alone, which needn't be the stable one.", "method": "r²SCAN in VASP 6.6.1, with plane waves and PAW, in a fixed periodic cell of 264 sites, in which the faults lie 28 Å apart and the guest 10.7 Å from its images. The learned potential PET-MAD, which knows no charge, relaxed 24 starts, with the guest or its neighbours pushed off each site. r²SCAN relaxed every atom, from each ideal site, shaken and without symmetry. It took the PAW files N, Al and P, and our own optimiser moved the atoms. Any Bader charges are critic2's, on VASP's grid, and any moments are within the PAW spheres. The plane waves had a cutoff of 500 eV, with Gaussian smearing of 0.01 eV, and energies are taken to zero width. The k-mesh was 2×2×1, shifted off Γ. Each final structure was run with and without spin, unless it had closed shells and a gap of over 0.4 eV, and the lower state kept. HSE06 and PBEsol repeated the main sites as single points on r²SCAN's structures, at 500 and 500 eV. The structures were scaled by 1.002 for PBEsol, which brings the pure host to that functional's own volume. HSE06 began from r²SCAN's spin, at the one k-point (¼, ¼, ¼) and with a coarser grid for the orbitals, and its energies add r²SCAN's change from those to its own mesh and grid. There is no spin–orbit coupling, and no vibration or temperature. Neighbours are listed out to 2.31 Å, or to 1.22 times the nearest one's distance if that is more. The clean fault's and the perfect crystal's values are from smaller cells, with their own meshes and cutoffs.", "known_errors": "No segregation energy has been checked against a measurement. Wider or longer cells moved ten guests' energies by 0.003 eV (3%) on average, and at most by 0.019. A search with about three times the starts, and harder shakes, changed one of 32 cases drawn at random by over 0.01 eV: an interstitial H, by 0.08. None of those guests had a lone pair. Any checks and tests that are quoted were made in another program, our DFT code, on like cells. On 33 cases in semiconductors, the two programs' segregation energies differed on average by 0.005 eV (2%) in r²SCAN and 0.004 (2%) in HSE06, and at most by 0.04 of 1.5 eV.", "segregation_energy_on_the_site_nearest_the_fault's_middle_eV": {"r2SCAN": 0.238, "HSE06": 0.24, "PBEsol": 0.21}, "agreement": "The methods agree on the sign. They span 0.03, or 13% of their mean size.", "lowest_site_near_the_fault": {"height_ang": 4.71, "segregation_energy_eV": {"r2SCAN": -0.039, "HSE06": -0.045, "PBEsol": -0.043}}, "sites": [{"height_ang": -0.31, "segregation_energy_eV": {"r2SCAN": 0.238, "HSE06": 0.24, "PBEsol": 0.21}, "r2SCAN": {"without_the_guest": {"stacking": "hexagonal", "neighbours_ang": "4 Al at 1.886"}, "neighbours_ang": "3 Al at 2.176, 1 Al at 2.185", "move_off_the_site_ang": 0.01, "bader_charge_e": -2.3, "gap_on_a_mesh_that_misses_the_band_edges_eV": 3.57}}, {"height_ang": 2.19, "segregation_energy_eV": {"r2SCAN": 0.138, "HSE06": 0.14, "PBEsol": 0.122}, "r2SCAN": {"without_the_guest": {"stacking": "hexagonal", "neighbours_ang": "4 Al at 1.887"}, "neighbours_ang": "3 Al at 2.175, 1 Al at 2.200", "move_off_the_site_ang": 0.01, "bader_charge_e": -2.3, "gap_on_a_mesh_that_misses_the_band_edges_eV": 3.38}}, {"height_ang": -2.82, "segregation_energy_eV": {"r2SCAN": 0.056}, "r2SCAN": {"without_the_guest": {"stacking": "cubic", "neighbours_ang": "4 Al at 1.891"}, "neighbours_ang": "3 Al at 2.179, 1 Al at 2.183", "move_off_the_site_ang": 0.02, "bader_charge_e": -2.3, "gap_on_a_mesh_that_misses_the_band_edges_eV": 3.67}}, {"height_ang": 4.71, "segregation_energy_eV": {"r2SCAN": -0.039, "HSE06": -0.045, "PBEsol": -0.043}, "r2SCAN": {"without_the_guest": {"stacking": "cubic", "neighbours_ang": "3 Al at 1.890, 1 Al at 1.895"}, "neighbours_ang": "3 Al at 2.179, 1 Al at 2.198", "move_off_the_site_ang": 0.03, "bader_charge_e": -2.3, "gap_on_a_mesh_that_misses_the_band_edges_eV": 3.32}}, {"height_ang": 12.27, "segregation_energy_eV": {"r2SCAN": 0.005}, "r2SCAN": {"without_the_guest": {"stacking": "cubic", "neighbours_ang": "4 Al at 1.891"}, "neighbours_ang": "3 Al at 2.177, 1 Al at 2.186", "move_off_the_site_ang": 0.01, "bader_charge_e": -2.3, "gap_on_a_mesh_that_misses_the_band_edges_eV": 3.42}}, {"height_ang": -12.9, "role": "the reference", "stands_at_eV": 0.0, "r2SCAN": {"without_the_guest": {"stacking": "cubic", "neighbours_ang": "4 Al at 1.891"}, "neighbours_ang": "3 Al at 2.177, 1 Al at 2.186", "move_off_the_site_ang": 0.01, "bader_charge_e": -2.3, "gap_on_a_mesh_that_misses_the_band_edges_eV": 3.44}}], "change_in_the_fault's_energy_for_each_percent_of_those_sites_mJ_per_m2": {"about": "It's an estimate for dilute guests spread at random, with no segregation. One part sums the energies on the 4 atomic planes of N nearest the fault, and is uncertain by about 0.4, from the reference alone. The other is from the fault's own stress, as each per cent changes the lattice by +0.248%, taken as alike along all axes.", "r2SCAN": 2.7, "its_parts": {"from_the_sites": 7.6, "from_the_lattice": -4.9}}, "relaxation_volume_at_the_reference_from_the_cell's_pressure_r2SCAN_ang3": 15.5, "clean_fault_r2SCAN": {"energy_mJ_per_m2": -166, "expansion_along_the_normal_ang": -0.045, "volume_for_each_site_ang3": 10.4}, "perfect_crystal_r2SCAN": {"space_group": "F-43m (216)", "unstrained_cell_to_which_the_indices_refer": {"a_ang": 4.368, "b_ang": 4.368, "c_ang": 4.368, "alpha": 90.0, "beta": 90.0, "gamma": 90.0}, "bulk_modulus_at_fixed_shape_and_sites_GPa": 212, "unstrained_gap_on_its_own_denser_mesh_eV": 3.94}, "structures_r2SCAN": {"about": "The atoms are those nearest the guest, in Å from it, with z along the fault's normal.", "cell_ang": [[9.265, -5.349, 0.0], [0.0, 10.698, 0.0], [0.0, 0.0, 27.693]], "at_a_height_of_-0.31_ang": ["P 0.000 0.000 0.000", "Al 1.774 1.024 0.733", "Al 0.000 -2.049 0.733", "Al -1.774 1.024 0.733", "Al 0.000 0.000 -2.185", "Al 0.000 0.000 3.096", "N -3.168 0.017 0.007", "N -1.598 2.736 0.007", "N 1.599 2.735 0.007", "N 3.168 0.017 0.007", "N -1.569 -2.753 0.007", "N 1.570 -2.752 0.007", "N 1.594 0.920 2.587", "N 0.000 -1.841 2.587", "N -1.594 0.920 2.588", "N -1.585 0.915 -2.606", "N 1.585 0.915 -2.606", "N 0.000 -1.830 -2.606"], "at_the_reference": ["P 0.000 0.000 0.000", "Al -1.775 -1.025 0.734", "Al 1.775 -1.024 0.733", "Al 0.001 2.050 0.734", "Al 0.001 -0.001 -2.186", "N -1.591 -2.743 0.008", "N 1.593 -2.742 0.008", "N -3.171 -0.007 0.008", "N -1.578 2.750 0.008", "N 1.580 2.751 0.008", "N 3.172 -0.007 0.008", "N -1.584 0.915 -2.602", "N 1.586 0.915 -2.602", "N 0.001 -1.832 -2.602", "N 1.594 -0.920 2.606", "N -1.593 -0.920 2.607", "N 0.001 1.841 2.606"]}, "run_times": ["r²SCAN relaxation of the perfect crystal, in VASP (2 atoms): 113 s on 16 vCPUs (Intel Xeon).", "r²SCAN relaxation of a fault, with single points of it and of the perfect crystal, in VASP (22 atoms): 637 s on 32 vCPUs (AMD EPYC).", "a search of a guest's sites and forms on the learned potential PET-MAD (264 atoms): 277 s on 16 vCPUs (AMD EPYC).", "r²SCAN runs of the wide cell without a guest, in VASP, 2 runs (264 atoms): 1,110 to 8,122 s each on 32 vCPUs (AMD EPYC).", "r²SCAN relaxation and single point of a guest at one site, in VASP, 6 runs (264 atoms): 3,688 to 5,240 s each on 32 vCPUs (AMD EPYC).", "HSE06 single points on r²SCAN's structures, in VASP, 4 runs (264 atoms): 3,035 to 4,444 s each on 32 vCPUs (AMD EPYC).", "PBEsol search for the perfect crystal's volume, in VASP (2 atoms): 26 s on 16 vCPUs (AMD EPYC).", "PBEsol single points on r²SCAN's structures, in VASP, 4 runs (264 atoms): 249 to 462 s each on 32 vCPUs (AMD EPYC, Intel Xeon)."]}